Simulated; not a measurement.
{"material": "P6₃mc ZnS(10-10) [4H polytype] on P6₃/mmc Zr₂N₂S(10-10)", "family": "junctions of semiconductors and insulators", "design": {"substrate": "Zr2N2S", "film": "ZnS P6_3mc", "fit": 1}, "method": "One abrupt interface between two stoichiometric slabs in vacuum, at 0 K, with the film strained to the substrate. Indices are on the axes of each space group's standard setting. Each crystal was relaxed beforehand in r²SCAN+rVV10 in VASP. The learned potential PET-MAD ranked its faces and endings, and with D3 chose the arrangement, and but for magnetic metals and some other magnets set the film's thinning and inner displacements and each slab's far face, which DFT holds as they are. r²SCAN+rVV10 in our DFT code (PAW, 480 eV, dipole correction) relaxed up to 6 Å on each side of the interface, and the same atoms of each slab alone, for up to three pairs of endings. The values are those of the pair with the highest work of separation less the cost of its two cuts, which is the potential's less what the bare slabs gain in DFT. Band edges are those of the unstrained bulk crystals in HSE06, plus any spin–orbit shift from r²SCAN in VASP, lined up by the atoms' potentials in each slab's middle, and followed to the interface along any field there.", "check_against_measurements": {"summary": "The valence offsets were compared with published measurements on 103 pairs, whatever face was measured, and the conduction offsets on 40, many of them derived from measured gaps. They were 0.91 and 0.93 eV off (root mean square). Half of the valence offsets were within 0.38 eV, but 19 missed by over 1 eV, and the worst by 3.9 eV. Sorted afterwards, those with a face that is said to be made neutral by a partly filled plane, or with a warning of a field, did no better than predicting no change, and those with a gap of over 6 eV were about 1.2 eV off. The work and the dipole are unchecked. About a fifth of the library was added after this comparison: most of its magnets, ordered alloys and semimetals, every crystal of over 24 atoms, and those with Pr, Nd or a noble gas.", "properties": {"valence offset": {"bar": "missed, with a mean error in a change of 0.92 eV, against a bar of 0.35 and 1.76 for predicting no change", "least_change_taken_as_resolved": "0.95 eV"}, "conduction offset": {"bar": "missed, with a mean error in a change of 0.70 eV, against a bar of 0.35 and 1.42 for predicting no change", "least_change_taken_as_resolved": "0.95 eV"}}}, "warnings": ["Nothing tests how far the two crystals would react in time, or whether this interface could be grown. Other faces, endings or oxygen contents can give very different values."], "caution": "Some of these results are doubtful; see the notes after them.", "substrate": {"formula": "Zr2N2S", "space_group": "P6_3/mmc", "lattice_lengths_A": [3.612, 3.612, 12.842], "face": "(10-10)", "cells_in_the_ending": 1, "outer_planes_before_relaxing": "S, Zr₂N₂ at 1.0 Å, Zr₂N₂ at 2.1 Å (the cut goes through a plane of S₂, and leaves it partly filled, with S)", "on_the_relaxed_bare_face": "each element's outermost atom lies at a depth of 0.0 Å for S, 1.1 Å for N and 1.2 Å for Zr", "hse06_gap_eV": 1.43, "r2scan_rvv10_gap_without_spin_orbit_coupling_eV": 0.88, "spin_orbit_coupling_included": true, "bare_ionisation_energy_eV": 5.68, "bare_electron_affinity_eV": 4.25}, "film": {"formula": "ZnS", "space_group": "P6_3mc", "lattice_lengths_A": [3.796, 3.796, 12.425], "face": "(10-10)", "cells_in_the_ending": 1, "outer_planes_before_relaxing": "ZnS, Zn₂S₂ at 1.1 Å, ZnS at 2.2 Å", "on_the_relaxed_bare_face": "each element's outermost atom lies at a depth of 0.0 Å for S and 0.7 Å for Zn", "note": "The lattice lengths are the unstrained crystal's, and the bare levels the strained film's.", "hse06_gap_eV": 3.44, "r2scan_rvv10_gap_without_spin_orbit_coupling_eV": 2.73, "spin_orbit_coupling_included": true, "bare_ionisation_energy_eV": 6.87, "bare_electron_affinity_eV": 3.43}, "fit": "1 cell of ZnS(10-10) on 1 of Zr₂N₂S(10-10), with [1-210] along [1-210], in 46.4 Å² and 128 atoms; the film is strained by +3.4% and −4.9% in the plane and +1.0% along its normal", "values": {"valence_offset_eV": -0.58, "conduction_offset_eV": 1.43, "work_of_separation_J_per_m2": 1.17, "shortest_distance_across_A": 2.03, "interface_dipole_eV": 0.61, "alignment": "straddling (type I), with the lower conduction edge in Zr₂N₂S and the higher valence edge in Zr₂N₂S"}, "standard_errors": {}, "definitions": {"valence_offset_eV": "The film's valence edge less the substrate's.", "conduction_offset_eV": "The film's conduction edge less the substrate's.", "work_of_separation_J_per_m2": "The energy to part the interface into two relaxed slabs, with the film still strained.", "shortest_distance_across_A": "The shortest distance between an atom of the substrate and one of the film.", "interface_dipole_eV": "How far joining raises the film's levels against the substrate's, from where a common vacuum level puts them."}, "search": ["the learned potential PET-MAD, with D3's dispersion, relaxed 32 placings, and has a work of separation of 1.22 J/m² for this one", "Zr₂N₂S ends, before relaxing and in one cell of its face, in S, Zr₂N₂ at 1.0 Å, Zr₂N₂ at 2.1 Å (the cut goes through a plane of S₂, and leaves it partly filled, with S)", "ZnS ends, before relaxing and in one cell of its face, in ZnS, Zn₂S₂ at 1.1 Å, ZnS at 2.2 Å", "this ZnS is the 4H polytype, with four planes of anions to a repeat"], "other_endings": [], "bonding": "shortest distance across 2.03 Å (Zn–N, the film's atom first); contacts within 1.17 times their covalent radii and 0.7 Å of both atoms' shortest: Zn–N 2.2 per nm² at 2.03 Å, Zn–S 2.2 per nm² at 2.34 Å, S–Zr 4.3 per nm² at 2.80–3.00 Å", "structure": {"cell_A": [[3.612, 0.0, 0.0], [0.0, 12.842, 0.0], [0.0, 0.0, 60.48]], "symbols": "S Zr Zr N N Zr Zr N N S S Zr Zr N N Zr Zr N N S S Zr Zr N N Zr Zr N N S S Zr Zr N N Zr Zr N N S S Zr Zr N N Zr Zr N N S S Zr Zr N N Zr Zr N N S S Zr Zr N N Zr Zr N N S S Zr Zr N N Zr Zr N N S Zn S Zn Zn S S Zn S Zn S Zn Zn S S Zn S Zn S Zn Zn S S Zn S Zn S Zn Zn S S Zn S Zn S Zn Zn S S Zn S Zn S Zn Zn S S Zn S", "substrate_atoms": 80, "positions_from_the_learned_potential_A": [[3.61, 9.64, 7.83], [1.8, 11.41, 9.03], [1.8, 7.86, 9.03], [1.8, 5.82, 8.86], [1.8, 0.61, 8.86], [3.61, 1.13, 9.87], [3.61, 5.3, 9.86], [3.6, 7.42, 10.04], [3.61, 11.84, 10.05], [1.8, 9.63, 11.1], [1.8, 3.21, 10.7], [3.61, 11.52, 12.11], [3.61, 7.75, 12.11], [3.61, 5.56, 12.01], [3.61, 0.87, 12.01], [1.81, 1.32, 13.06], [1.8, 5.1, 13.05], [1.8, 7.27, 13.11], [1.8, 11.99, 13.11], [0.0, 9.63, 14.13], [0.0, 3.21, 14.13], [1.81, 11.53, 15.17], [1.81, 7.74, 15.17], [1.81, 5.55, 15.17], [1.81, 0.87, 15.17], [0.0, 1.32, 16.21], [0.0, 5.11, 16.21], [0.0, 7.29, 16.21], [0.0, 11.97, 16.21], [1.81, 9.63, 17.25], [1.81, 3.21, 17.25], [0.0, 11.53, 18.3], [0.0, 7.74, 18.3], [0.0, 5.55, 18.3], [0.0, 0.87, 18.3], [1.81, 1.32, 19.34], [1.81, 5.11, 19.34], [1.81, 7.29, 19.34], [1.81, 11.97, 19.34], [0.0, 9.63, 20.38], [0.0, 3.21, 20.38], [1.81, 11.53, 21.43], [1.81, 7.74, 21.43], [1.81, 5.55, 21.43], [1.81, 0.87, 21.43], [0.0, 1.32, 22.47], [0.0, 5.11, 22.47], [0.0, 7.29, 22.47], [0.0, 11.97, 22.47], [1.81, 9.63, 23.51], [1.81, 3.21, 23.51], [3.61, 11.53, 24.55], [3.61, 7.74, 24.55], [3.61, 5.55, 24.55], [3.61, 0.87, 24.55], [1.81, 1.32, 25.6], [1.81, 5.11, 25.6], [1.81, 7.29, 25.6], [1.81, 11.97, 25.6], [0.0, 9.63, 26.64], [0.0, 3.21, 26.64], [1.78, 11.54, 27.71], [1.83, 7.75, 27.67], [1.84, 5.56, 27.65], [1.78, 0.86, 27.69], [3.57, 1.29, 28.75], [0.04, 5.08, 28.63], [0.03, 7.28, 28.7], [3.58, 11.97, 28.77], [1.81, 9.57, 29.86], [1.82, 3.21, 29.72], [3.49, 11.55, 30.89], [0.11, 7.64, 30.78], [0.12, 5.49, 30.68], [3.5, 0.93, 30.86], [1.66, 1.18, 31.92], [1.92, 5.03, 31.66], [1.94, 7.13, 31.83], [1.68, 12.04, 31.77], [0.18, 3.41, 32.89], [0.97, 1.67, 51.92], [0.97, 3.69, 52.65], [2.78, 4.57, 51.52], [2.78, 11.08, 50.74], [2.78, 6.86, 51.48], [2.78, 0.41, 51.32], [0.97, 7.32, 50.26], [0.97, 9.93, 50.14], [2.78, 1.33, 49.07], [2.78, 3.62, 49.23], [0.97, 4.41, 48.02], [0.98, 10.84, 47.96], [0.97, 6.76, 48.0], [0.97, 0.34, 48.01], [2.78, 7.61, 46.86], [2.78, 9.96, 46.84], [0.97, 1.19, 45.83], [0.97, 3.54, 45.85], [2.77, 4.4, 44.69], [2.78, 10.82, 44.68], [2.78, 6.75, 44.7], [2.78, 0.33, 44.67], [0.97, 7.61, 43.54], [0.98, 9.96, 43.52], [2.78, 1.19, 42.51], [2.77, 3.54, 42.53], [0.97, 4.4, 41.36], [0.98, 10.82, 41.36], [0.97, 6.75, 41.38], [0.98, 0.33, 41.35], [2.78, 7.61, 40.22], [2.78, 9.96, 40.2], [0.97, 1.19, 39.18], [0.97, 3.54, 39.2], [2.77, 4.45, 38.12], [2.86, 10.8, 37.99], [2.75, 6.78, 38.06], [2.8, 0.31, 38.01], [0.94, 7.67, 36.92], [1.07, 10.0, 36.76], [2.88, 1.12, 35.82], [2.56, 3.47, 36.05], [0.74, 4.34, 34.96], [1.29, 10.83, 34.49], [0.73, 6.68, 34.81], [1.09, 0.37, 34.54], [2.5, 7.68, 33.7], [3.13, 9.87, 33.37]], "relaxed_positions_A": [[3.61, 9.64, 7.83], [1.8, 11.41, 9.03], [1.8, 7.86, 9.03], [1.8, 5.82, 8.86], [1.8, 0.61, 8.86], [3.61, 1.13, 9.87], [3.61, 5.3, 9.86], [3.6, 7.42, 10.04], [3.61, 11.84, 10.05], [1.8, 9.63, 11.1], [1.8, 3.21, 10.7], [3.61, 11.52, 12.11], [3.61, 7.75, 12.11], [3.61, 5.56, 12.01], [3.61, 0.87, 12.01], [1.81, 1.32, 13.06], [1.8, 5.1, 13.05], [1.8, 7.27, 13.11], [1.8, 11.99, 13.11], [0.0, 9.63, 14.13], [0.0, 3.21, 14.13], [1.81, 11.53, 15.17], [1.81, 7.74, 15.17], [1.81, 5.55, 15.17], [1.81, 0.87, 15.17], [0.0, 1.32, 16.21], [0.0, 5.11, 16.21], [0.0, 7.29, 16.21], [0.0, 11.97, 16.21], [1.81, 9.63, 17.25], [1.81, 3.21, 17.25], [0.0, 11.53, 18.3], [0.0, 7.74, 18.3], [0.0, 5.55, 18.3], [0.0, 0.87, 18.3], [1.81, 1.32, 19.34], [1.81, 5.11, 19.34], [1.81, 7.29, 19.34], [1.81, 11.97, 19.34], [0.0, 9.63, 20.38], [0.0, 3.21, 20.38], [1.81, 11.53, 21.43], [1.81, 7.74, 21.43], [1.81, 5.55, 21.43], [1.81, 0.87, 21.43], [0.0, 1.32, 22.47], [0.0, 5.11, 22.47], [0.0, 7.29, 22.47], [0.0, 11.97, 22.47], [1.81, 9.63, 23.51], [1.81, 3.21, 23.51], [3.61, 11.53, 24.55], [3.61, 7.74, 24.55], [3.61, 5.55, 24.55], [3.61, 0.87, 24.55], [1.81, 1.32, 25.6], [1.81, 5.11, 25.6], [1.81, 7.29, 25.6], [1.81, 11.97, 25.6], [0.0, 9.63, 26.64], [0.0, 3.21, 26.64], [1.78, 11.54, 27.71], [1.83, 7.75, 27.68], [1.83, 5.56, 27.65], [1.78, 0.87, 27.69], [3.58, 1.3, 28.75], [0.04, 5.08, 28.63], [0.02, 7.29, 28.7], [3.58, 11.97, 28.76], [1.81, 9.58, 29.86], [1.82, 3.21, 29.72], [3.5, 11.55, 30.89], [0.09, 7.65, 30.79], [0.1, 5.5, 30.69], [3.51, 0.95, 30.86], [1.67, 1.18, 31.93], [1.9, 5.04, 31.66], [1.92, 7.13, 31.84], [1.69, 12.03, 31.78], [0.17, 3.42, 32.9], [0.97, 1.67, 51.93], [0.97, 3.69, 52.66], [2.78, 4.57, 51.53], [2.78, 11.08, 50.75], [2.78, 6.86, 51.49], [2.78, 0.41, 51.33], [0.97, 7.32, 50.27], [0.97, 9.93, 50.15], [2.78, 1.33, 49.08], [2.78, 3.62, 49.24], [0.97, 4.41, 48.03], [0.97, 10.84, 47.97], [0.97, 6.76, 48.01], [0.97, 0.34, 48.02], [2.78, 7.61, 46.88], [2.78, 9.96, 46.85], [0.97, 1.19, 45.84], [0.97, 3.54, 45.86], [2.77, 4.4, 44.7], [2.78, 10.82, 44.69], [2.78, 6.75, 44.71], [2.78, 0.33, 44.68], [0.97, 7.61, 43.55], [0.98, 9.96, 43.53], [2.78, 1.19, 42.52], [2.77, 3.54, 42.54], [0.97, 4.4, 41.38], [0.97, 10.82, 41.37], [0.97, 6.75, 41.39], [0.97, 0.33, 41.36], [2.78, 7.61, 40.23], [2.78, 9.96, 40.21], [0.97, 1.19, 39.2], [0.97, 3.54, 39.21], [2.77, 4.45, 38.13], [2.87, 10.79, 38.0], [2.74, 6.78, 38.07], [2.8, 0.31, 38.01], [0.93, 7.68, 36.94], [1.07, 10.0, 36.75], [2.88, 1.12, 35.82], [2.55, 3.47, 36.06], [0.74, 4.34, 34.97], [1.31, 10.83, 34.48], [0.73, 6.68, 34.82], [1.11, 0.37, 34.55], [2.5, 7.66, 33.71], [3.15, 9.86, 33.34]], "largest_force_eV_per_A": 0.03}, "notes_on_the_results": {"warnings": ["Zr₂N₂S's bare levels, and so the dipole, are those of its partly filled plane, and may be far from a real surface's. So may the line-up, where the crystals hardly bond."]}, "run_times": ["structure search with the learned potential PET-MAD and D3 (128 atoms): 249 s on 16 vCPUs (AMD EPYC).", "r²SCAN+rVV10 potentials and edges of a bulk crystal in our DFT code, 2 runs (8 to 10 atoms): 7 to 8 s each on 16 vCPUs (AMD EPYC).", "HSE06 band edges of a bulk crystal in our DFT code, 2 runs (8 to 10 atoms): 9 to 20 s each on 16 vCPUs (AMD EPYC, Intel Xeon).", "r²SCAN+rVV10 relaxation of a slab in our DFT code, 3 runs (48 to 128 atoms): 39 to 300 s each on 16 vCPUs (AMD EPYC, Intel Xeon).", "r²SCAN+rVV10 single point of a slab in our DFT code, 3 runs (48 to 128 atoms): 32 to 245 s each on 16 vCPUs (Intel Xeon)."]}